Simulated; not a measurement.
{"reaction": "RhCl(CO) + HF → RhHClF(CO)", "what": "Oxidative addition in the gas: the metal inserts into the F–H bond of HF.", "about": "One reaction of two uncharged molecules in the gas. The first is a precursor for atomic layer or chemical vapour deposition, a fragment of one or the product of its earlier exchanges, and the other a co-reactant, etchant, by-product or radical that it may meet. Such reactions run where doses overlap, and are only analogues of those on a surface. The reaction was listed by rule, so the same pair may react faster in another way, and its molecules may never have been made. Each is taken as a monomer, though some, such as BH3 and many of Al's, dimerise. Formulas show which atoms are joined, and no multiple bonds.", "method": {"program": "PySCF 2.15.1, in Gaussian basis sets with density fitting. Elements beyond Kr have scalar-relativistic core potentials, and lighter ones no relativity.", "search": "The learned potential OrbMol-v2 searched each molecule's shapes, conformers and spins. It sought the path from random guesses with the bonds half made, and by drawing the free molecules together, and followed each saddle down on both sides. Isomers of one complex are taken to interconvert freely.", "structures": "The lowest few forms of each molecule and the lowest path's saddles were relaxed in ωB97X-D3(BJ), in def2-TZVP with def2-SVP on C and H. So were that path's intermediates, and the reactants' complex and the deepest one where the potential binds them by over 34 kJ/mol, in one whole spin. That functional also gave the harmonic vibrations (by finite differences), the dipoles, the Mayer bond orders and the Hirshfeld charges, whose free atoms are spherical, spin-restricted Hartree–Fock ones.", "energies": "Single points on those structures in def2-TZVPD, with no counterpoise correction. ωB97M-V is the main method, and each molecule has the spin that is lowest in it. Open shells are unrestricted, and so is a singlet saddle, pair's complex or molecule with a partly filled d shell, where ωB97X-D3(BJ) finds that lower. Those states were tested for stability only in that functional, from which the others start. The d⁰ molecules of Cr, Ru and Os were tested too, unless a doubt says otherwise, but are taken as open shells only where all four functionals prefer that by 8 kJ/mol or more, since exact exchange favours it. Other singlet molecules are restricted and untested. r²SCAN has no exact exchange, and usually puts barriers too low. Spin–orbit coupling is left out, but for the levels of free O, OH and halogen atoms, which are from separate first-order PBE0 runs in our DFT code.", "CCSD(T)": "On restricted Hartree–Fock orbitals with a frozen core, in def2-TZVPP, plus MP2's change on going to def2-QZVPP. It isn't extrapolated to a complete basis. Transition metals' outer s and p shells, and the d shells of Ga to Br and In to I, are correlated in these valence bases with no counterpoise correction, which overbinds their saddles and complexes (by up to 26 kJ/mol, or 39%, in a few tests in MP2).", "thermal_terms": "Ideal gases at 1 bar, of rigid rotors with unscaled harmonic vibrations, each in one conformer. The entropy of modes under about 100 cm⁻¹ is damped by Grimme's formula. All the methods share these terms.", "rates": "Transition-state theory from the free reactants over each saddle, with Eckart's tunnelling. That is in series with their meeting, as hard spheres 5 Å across, and with the products' parting, by detailed balance with such a meeting (or for a single product, with its falling apart at kT/h). They're forward rates, in the limit of high pressure, with any complex in a steady state. An error of 10 kJ/mol changes one eightfold at 300 °C. The shared entropies' error can be tenfold too, and isn't in the spread."}, "known_errors": ["Against measurements on small molecules, ωB97M-V missed three of our five marks. Its reaction enthalpies are off by 7 kJ/mol on average (8%) in 27 cases with no transition metal, which passed, and by 20 (24%) in 14 with one, which missed. Its 16 rates of abstraction are off threefold on average, which passed. Its 12 other rates are off twentyfold, and their changes between like cases by 106%, which missed. The worst are its only two of transition metals: Ti(NMe2)4 with NH3 is ten million times too slow, for no known reason, and Fe(CO)4 with H2, which changes spin, 20,000 times too fast. Its 20 activation energies are off by 7 kJ/mol (42%), which missed. In that order CCSD(T), which lacks that Ti case, is off by 6%, 16%, elevenfold, eightfold and 21%. Four more cases have no calculated rate. Nearly all the rates are of silanes and germanes, and none is of Mo, W, Ru, Rh or Ir, nor of an exchange between centres, a silylation, an addition to an oxo or a transfer of O.", "In 47 random cases with a rate, most of them small, a separate search from other random starts gave one over ten times higher in 1 (2%), by 300,000 times, and over ten times lower in 2.", "DFT refines only the potential's lowest saddle for a stage, unless that fails. "], "molecules": {"RhCl(CO)": {"spin": "triplet", "other_spins_over_it_kJ_mol": {"singlet, as one determinant that mixes spins (⟨S²⟩ is 0.80 in ωB97M-V), so the pure spin's gap can be twice this": {"ωB97M-V": 21.3, "PW6B95-D3(BJ)": 18.3, "PBE0-D3(BJ)": 21.6, "r²SCAN-D4": 25.5}}, "charges_e": ["Rh +0.40"], "dipole_D": 4.34, "symmetry_number": 1}, "HF": {"spin": "singlet", "reacting_bonds": ["F–H 0.93 Å, order 0.97"], "charges_e": ["F -0.22"], "dipole_D": 1.9, "symmetry_number": 1}, "RhHClF(CO)": {"spin": "singlet", "reacting_bonds": ["Rh–F 1.92 Å, order 0.69", "Rh–H 1.49 Å, order 0.91"], "charges_e": ["Rh +0.52"], "dipole_D": 1.14, "symmetry_number": 1}}, "the_parted_bond_in_the_product": "F–H 2.57 Å, order 0.00", "reaction_enthalpy_at_298_K_kJ_mol": {"ωB97M-V": -2.3, "PW6B95-D3(BJ)": -7.8, "PBE0-D3(BJ)": -9.1, "r²SCAN-D4": -58.6, "CCSD(T)": -18.3, "range": "56.3 kJ/mol, 293% of their mean size", "signs": "agree"}, "of_which_zero_point_kJ_mol": 4.3, "reaction_entropy_at_298_K_J_mol_K": -127.1, "ωB97M-V_reaction_free_energy_at_1_bar_kJ_mol": {"100 °C": 44.9, "200 °C": 57.4, "300 °C": 69.8, "400 °C": 82.0}, "paths": [{"whole_spin": "singlet", "tries": 192, "path": "The lowest found. A lower one may exist.", "stages": [{"saddle_between": "the reactants' complex and the product, by descents in DFT", "imaginary_mode_cm-1": "1068i", "enthalpy_over_the_free_reactants_at_298_K_kJ_mol": {"ωB97M-V": 59.0, "PW6B95-D3(BJ)": 50.0, "PBE0-D3(BJ)": 48.3, "r²SCAN-D4": 2.3, "CCSD(T)": 37.9, "range": "56.7 kJ/mol, 144% of their mean size", "signs": "agree"}, "of_which_zero_point_kJ_mol": -0.8, "entropy_at_298_K_J_mol_K": -129.8, "parting": ["F–H 1.38 Å, order 0.28"], "forming": ["Rh–F 2.03 Å, order 0.47", "Rh–H 1.56 Å, order 0.66"], "charge_on_the_first_reactants_atoms_e": 0.19, "structure_Å": "Rh 0.00 0.00 0.00; C -1.06 -1.40 -0.40; O -1.74 -2.27 -0.66; Cl -1.70 1.25 0.70; F 1.74 -0.75 -0.73; H 0.68 -0.18 -1.39"}]}, {"whole_spin": "triplet", "tries": 192, "path": "The lowest found. A lower one may exist.", "stages": [{"saddle_between": "the reactants' complex and the product, by descents in DFT", "imaginary_mode_cm-1": "977i", "enthalpy_over_the_free_reactants_at_298_K_kJ_mol": {"ωB97M-V": 153.2, "PW6B95-D3(BJ)": 147.0, "PBE0-D3(BJ)": 144.7, "r²SCAN-D4": 100.5, "CCSD(T)": 147.0, "range": "52.7 kJ/mol, 38% of their mean size", "signs": "agree"}, "of_which_zero_point_kJ_mol": -5.3, "entropy_at_298_K_J_mol_K": -103.7, "parting": ["F–H 1.52 Å, order 0.20"], "forming": ["Rh–F 2.04 Å, order 0.53", "Rh–H 1.53 Å, order 0.72"], "charge_on_the_first_reactants_atoms_e": 0.22, "spin_on_them": 1.88, "structure_Å": "Rh 0.00 0.00 0.00; C -0.38 1.58 1.12; O -0.47 2.57 1.67; Cl 2.20 -0.49 0.04; F -1.05 0.10 -1.74; H 0.06 0.96 -1.18"}], "lowest_complexes_found": [{"what": "the reactants' complex", "enthalpy_over_the_free_reactants_at_298_K_kJ_mol": {"ωB97M-V": -47.1, "PW6B95-D3(BJ)": -43.0, "PBE0-D3(BJ)": -42.7, "r²SCAN-D4": -49.1, "range": "6.4 kJ/mol, 14% of their mean size", "signs": "agree"}, "entropy_at_298_K_J_mol_K": -109.8, "parting": ["F–H 0.96 Å, order 0.85"], "forming": ["Rh–F 2.56 Å, order 0.15", "Rh–H 2.51 Å, order 0.00"], "other_bonds_between_the_two": ["Cl–H 2.08 Å, order 0.14"], "charge_on_the_first_reactants_atoms_e": 0.04, "spin_on_them": 1.96}]}], "rates": {"whole_spin": "singlet", "°C": [100, 200, 300, 400], "log10_rate_constant_cm3_per_molecule_and_s": {"ωB97M-V": [-21.1, -19.2, -18.0, -17.1], "PW6B95-D3(BJ)": [-19.8, -18.2, -17.2, -16.4], "PBE0-D3(BJ)": [-19.6, -18.1, -17.0, -16.3], "r²SCAN-D4": [-13.2, -13.0, -12.9, -12.7], "CCSD(T)": [-18.1, -16.9, -16.1, -15.5], "range": [7.9, 6.2, 5.1, 4.4]}, "ωB97M-V_log10_chance_per_collision": [-11.8, -10.0, -8.8, -7.9], "ωB97M-V_limited_at_300_°C_by": "a saddle", "ωB97M-V_tunnelling_factor_at_the_highest_saddle": [2.2, 1.6, 1.4, 1.3]}, "doubts": ["A single product has to lose its energy in collisions, so at a reactor's low pressure the rate can be far lower, or the product may fall apart in another way.", "Some of these results are doubtful; see the notes after them."], "notes_on_the_results": {"doubts": ["The rate is the singlet path's, which the reactants in their lowest spins can reach only by a change of spin. That crossing wasn't calculated, and can make it far slower.", "The triplet path, which the reactants enter with no crossing, gives a log10 rate constant of -25.4 at 300 °C in ωB97M-V, which is what would remain if they never crossed on the way in."]}, "run_times": ["search over shapes, conformers and spins, with the learned potential OrbMol-v2, 3 runs (2 to 6 atoms): 12 to 22 s each on 4 vCPUs (AMD EPYC, Intel Xeon).", "ωB97X-D3(BJ) relaxations and vibrations, and single points in four functionals, in PySCF, 2 runs (4 to 6 atoms): 345 to 1,772 s each on 16 vCPUs (AMD EPYC, Intel Xeon).", "ωB97X-D3(BJ) relaxations and vibrations, and single points in four functionals, in PySCF (2 atoms): 10 s on 4 vCPUs (AMD EPYC).", "search for a reaction's path, with the learned potential OrbMol-v2, 4 runs (6 atoms): 80 to 181 s each on 16 vCPUs (AMD EPYC).", "ωB97X-D3(BJ) saddle search and vibrations, and single points in four functionals, in PySCF, 2 runs (6 atoms): 1,216 to 3,253 s each on 8 vCPUs (AMD EPYC).", "CCSD(T) in a triple-zeta basis, and MP2 in that and a quadruple-zeta one, in PySCF, 3 runs (4 to 6 atoms): 357 to 470 s each on 8 vCPUs (AMD EPYC, Intel Xeon).", "ωB97X-D3(BJ) relaxation of a complex, its vibrations, and single points in four functionals, in PySCF (6 atoms): 550 s on 8 vCPUs (AMD EPYC).", "CCSD(T) in a triple-zeta basis, and MP2 in that and a quadruple-zeta one, in PySCF (6 atoms): 2,919 s on 16 vCPUs (AMD EPYC).", "CCSD(T) in a triple-zeta basis, and MP2 in that and a quadruple-zeta one, in PySCF (2 atoms): 4 s on 4 vCPUs (AMD EPYC)."]}